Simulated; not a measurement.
{"formula": "Ag2Po", "space_group": "P2_1/c", "property": "Bader charges", "method": {"name": "r²SCAN, with Bader's analysis of the density", "program": "our DFT code", "known_error": "In our tests on over 100 crystals, our DFT code's and VASP's mean charges of an element differed by 0.01 e in the median, and by about 0.3 e at most, in perchlorates, where our DFT code's match a calculation with all the electrons."}, "notes": ["A Bader charge is not an oxidation state: in a salt it's usually smaller, and in an alloy it also counts how the atoms share the space.", "Our own script averages the atoms' charges, and gives any maximum of the density on a bond between two like atoms of a non-metal or metalloid to those atoms.", "Electrons between the atoms, as in an electride, count as an atom's unless the density has a maximum there.", "The values leave out spin–orbit coupling.", "The remaining notes are on the crystal's structure and ground state.", "Nearly all the compounds of Po from which the hull is built are copies of like elements' compounds, so a missing competing phase is likelier than usual."], "caution": "The crystal's structure or ground state is in some doubt; see the notes after the results.", "values": {"mean_charges_e": {"Ag": 0.09, "Po": -0.18}, "mean_basin_volumes_Å3": {"Ag": 20.3, "Po": 32.4}}, "structure": {"cell": {"a": 8.337, "b": 4.586, "c": 9.367, "beta": 125.27}, "sites": [["Ag", "4e", 0.0323, 0.1108, 0.3737], ["Ag", "4e", 0.3237, 0.6403, 0.4729], ["Po", "4e", 0.2797, 0.143, 0.2396]], "relaxed_in": "r²SCAN", "starting_structure": "a guess, made by putting other elements into another crystal's structure, with its cell estimated from like compounds, by learned potentials and a fit to DFT's volumes"}, "ground_state": {"method": "r²SCAN", "program": "our DFT code", "energy_above_hull_meV_per_atom": 7, "magnetic_order": "none"}, "notes_on_the_results": {"notes": ["The remaining notes are on the crystal's structure and ground state.", "The ground state's bands, in r²SCAN, touch or overlap only slightly, and that functional can close a real gap.", "Spin–orbit coupling takes the ground state's density of states at the Fermi level from 0.06 to 0.04 per eV per atom."]}, "run_times": {"this_property": ["Our DFT code, r²SCAN single point with Bader charges (12 atoms, 324 k-points): 38 s on 16 vCPUs (Intel Xeon)."]}}